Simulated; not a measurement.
{"material": "amorphous Y₄₃Si₃₇Al₁₃Ti₇ oxide", "family": "silicate, aluminate and oxynitride glasses", "design": {"Al": 13, "Mg": 0, "Sr": 0, "La": 0, "Y": 43, "Sc": 0, "Ta": 0, "Ti": 7, "nitrogen": 0}, "nominal_atomic_percent": {"Y": 15.81, "Si": 13.6, "Al": 4.78, "Ti": 2.57, "O": 63.23}, "method": "One small cell of this glass, which a learned potential quenched from the melt. r²SCAN in the DFT code relaxed the atoms without spin, in a cell whose volume the potential had set, and HSE06 was run on the result. A gap lies between a cell's highest filled and lowest empty levels at Γ, so tail and defect states count. The formation energy is from the elements' crystals and O₂ and N₂ molecules, with no correction. The quench is many orders of magnitude faster than any real melt's, and the glass has no hydrogen or pores, so a deposited film may be denser or lighter. This composition may crystallise or unmix when it is really melted.", "check_against_measurements": "None of these values has been checked against measurements.", "atoms_in_the_cell": {"Al": 4, "O": 50, "Si": 11, "Ti": 2, "Y": 12}, "shows_crystalline_order": false, "formation_energy_ev_per_atom": -3.345, "r2scan_gap_ev": 3.674, "hse06_gap_ev": 4.99, "relaxation": {"converged": true, "steps": 12, "energy_change_ev": -0.161, "largest_force_left_ev_per_angstrom": 0.011}, "structure_from_the_learned_potential": {"cubic_cell_side_angstrom": 10.173, "positions_angstrom": {"Al": [[1.036, 2.164, 1.898], [9.719, 3.105, 6.552], [2.472, 8.489, 9.906], [2.817, 7.281, 4.288]], "O": [[0.071, 6.881, 6.786], [9.125, 6.711, 2.939], [8.181, 4.209, 2.503], [0.953, 3.515, 3.032], [6.395, 9.881, 3.896], [0.981, 0.816, 3.075], [3.06, 5.02, 8.511], [2.614, 7.238, 6.129], [4.51, 3.939, 0.42], [4.101, 5.962, 4.341], [6.292, 2.563, 2.165], [0.349, 3.5, 8.095], [5.512, 5.941, 2.099], [5.289, 6.804, 6.98], [10.046, 4.302, 5.322], [3.833, 0.652, 6.557], [1.926, 4.97, 0.667], [2.507, 2.032, 1.037], [7.819, 5.78, 7.198], [8.269, 2.781, 7.441], [1.729, 8.527, 3.614], [4.263, 8.548, 4.142], [9.953, 7.221, 0.636], [8.342, 8.513, 5.37], [1.697, 9.337, 1.033], [4.073, 1.886, 8.858], [2.421, 3.502, 5.267], [9.563, 9.228, 2.43], [5.579, 4.276, 7.296], [1.733, 0.977, 8.206], [1.429, 7.893, 8.617], [3.7, 7.338, 0.228], [10.133, 2.66, 0.549], [4.031, 0.956, 3.383], [1.107, 9.348, 6.462], [0.205, 1.479, 6.061], [7.91, 2.284, 4.397], [3.661, 9.474, 8.988], [7.069, 0.254, 6.68], [6.069, 4.222, 4.138], [1.551, 5.859, 4.042], [7.166, 2.865, 9.672], [7.516, 8.045, 1.111], [6.639, 6.698, 4.464], [6.132, 6.037, 9.321], [9.331, 0.119, 8.186], [5.007, 9.637, 1.586], [8.827, 4.924, 9.913], [7.576, 8.277, 8.29], [6.656, 0.278, 9.19]], "Si": [[5.589, 5.746, 3.683], [1.057, 9.421, 2.489], [1.369, 7.794, 6.99], [1.266, 4.325, 4.423], [7.159, 3.24, 3.359], [8.938, 7.822, 1.775], [3.391, 0.611, 8.102], [4.921, 9.748, 3.217], [0.475, 0.417, 7.286], [6.281, 5.717, 7.707], [7.704, 9.87, 8.09]], "Ti": [[3.562, 5.483, 0.067], [8.935, 3.197, 9.279]], "Y": [[8.46, 0.207, 4.395], [9.178, 6.825, 8.742], [6.645, 4.579, 0.812], [2.102, 3.149, 9.375], [6.19, 2.176, 7.77], [10.109, 5.123, 1.666], [8.787, 6.419, 5.118], [6.123, 8.453, 5.685], [3.708, 5.185, 6.435], [4.623, 1.708, 1.115], [5.797, 8.36, 10.079], [2.546, 1.247, 4.868]]}}, "structure_relaxed_by_dft": {"cubic_cell_side_angstrom": 10.173, "positions_angstrom": {"Al": [[1.084, 2.146, 1.885], [9.703, 3.115, 6.549], [2.506, 8.472, 9.868], [2.817, 7.264, 4.252]], "O": [[0.065, 6.864, 6.761], [9.147, 6.703, 2.968], [8.194, 4.232, 2.522], [0.997, 3.439, 3.085], [6.371, 9.888, 3.877], [1.006, 0.769, 3.031], [3.031, 5.027, 8.528], [2.602, 7.273, 6.097], [4.543, 3.943, 0.349], [4.105, 5.952, 4.382], [6.268, 2.625, 2.207], [0.351, 3.465, 8.092], [5.473, 5.886, 2.125], [5.289, 6.844, 7.025], [10.061, 4.306, 5.316], [3.733, 0.589, 6.501], [1.951, 4.918, 0.707], [2.563, 2.022, 1.036], [7.813, 5.817, 7.182], [8.25, 2.862, 7.449], [1.692, 8.45, 3.537], [4.236, 8.548, 4.084], [9.917, 7.181, 0.643], [8.312, 8.53, 5.385], [1.68, 9.307, 0.974], [4.053, 1.894, 8.767], [2.443, 3.52, 5.319], [9.54, 9.214, 2.395], [5.578, 4.326, 7.345], [1.705, 0.946, 8.222], [1.432, 7.873, 8.592], [3.717, 7.309, 0.205], [0.007, 2.671, 0.561], [4.033, 0.968, 3.375], [1.034, 9.342, 6.457], [0.191, 1.487, 6.067], [7.963, 2.277, 4.371], [3.676, 9.472, 8.947], [7.032, 0.277, 6.723], [6.141, 4.258, 4.219], [1.569, 5.82, 3.988], [7.21, 2.85, 9.706], [7.468, 7.984, 1.207], [6.618, 6.75, 4.446], [6.235, 6.082, 9.339], [9.299, 0.175, 8.205], [5.006, 9.661, 1.564], [8.855, 4.904, 9.935], [7.616, 8.306, 8.369], [6.63, 0.295, 9.225]], "Si": [[5.586, 5.741, 3.712], [1.039, 9.383, 2.431], [1.348, 7.797, 6.966], [1.289, 4.308, 4.443], [7.182, 3.267, 3.388], [8.922, 7.783, 1.787], [3.358, 0.603, 8.064], [4.902, 9.751, 3.184], [0.438, 0.427, 7.293], [6.294, 5.763, 7.733], [7.676, 9.891, 8.119]], "Ti": [[3.547, 5.455, 0.08], [8.964, 3.197, 9.306]], "Y": [[8.435, 0.175, 4.323], [9.19, 6.804, 8.726], [6.666, 4.608, 0.825], [2.096, 3.13, 9.372], [6.221, 2.234, 7.819], [10.128, 5.11, 1.715], [8.74, 6.427, 5.119], [6.084, 8.479, 5.662], [3.73, 5.237, 6.483], [4.69, 1.733, 1.061], [5.823, 8.341, 10.101], [2.527, 1.278, 4.818]]}}, "run_times": ["a learned potential's quench at 7 K/ps in LAMMPS, 4 melts to a run, 4 runs (397 to 400 atoms): 4,037 to 4,816 s each on 4 vCPUs (AMD EPYC).", "a learned potential's quench of 6 small cells in LAMMPS (79 atoms): 176 s on 4 vCPUs (AMD EPYC).", "r²SCAN relaxation, 6 runs (76 to 79 atoms): 19 to 79 s each on 16 vCPUs (AMD EPYC, Intel Xeon).", "r²SCAN single point, 6 runs (76 to 79 atoms): 5 to 10 s each on 16 vCPUs (AMD EPYC, Intel Xeon).", "HSE06 single point, 6 runs (76 to 79 atoms): 15 to 57 s each on 16 vCPUs (AMD EPYC, Intel Xeon)."]}